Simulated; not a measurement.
{"material": "Fd-3m La₂Sn₂O₇(100) on P4₂/nmc ZrO₂(001)", "family": "junctions of semiconductors and insulators", "design": {"substrate": "ZrO2 P4_2/nmc", "film": "La2Sn2O7", "fit": 1}, "method": "One abrupt interface between two stoichiometric slabs in vacuum, at 0 K, with the film strained to the substrate. Indices are on the axes of each space group's standard setting. Each crystal was relaxed beforehand in r²SCAN+rVV10 in VASP. The learned potential PET-MAD ranked its faces and endings, and with D3 chose the arrangement, and but for magnetic metals and some other magnets set the film's thinning and inner displacements and each slab's far face, which DFT holds as they are. r²SCAN+rVV10 in our DFT code (PAW, 480 eV, dipole correction) relaxed up to 6 Å on each side of the interface, and the same atoms of each slab alone, for up to three pairs of endings. The values are those of the pair with the highest work of separation less the cost of its two cuts, which is the potential's less what the bare slabs gain in DFT. Band edges are those of the unstrained bulk crystals in HSE06, plus any spin–orbit shift from r²SCAN in VASP, lined up by the atoms' potentials in each slab's middle, and followed to the interface along any field there.", "check_against_measurements": {"summary": "The valence offsets were compared with published measurements on 103 pairs, whatever face was measured, and the conduction offsets on 40, many of them derived from measured gaps. They were 0.91 and 0.93 eV off (root mean square). Half of the valence offsets were within 0.38 eV, but 19 missed by over 1 eV, and the worst by 3.9 eV. Sorted afterwards, those with a face that is said to be made neutral by a partly filled plane, or with a warning of a field, did no better than predicting no change, and those with a gap of over 6 eV were about 1.2 eV off. The work and the dipole are unchecked. About a fifth of the library was added after this comparison: most of its magnets, ordered alloys and semimetals, every crystal of over 24 atoms, and those with Pr, Nd or a noble gas.", "properties": {"valence offset": {"bar": "missed, with a mean error in a change of 0.92 eV, against a bar of 0.35 and 1.76 for predicting no change", "least_change_taken_as_resolved": "0.95 eV"}, "conduction offset": {"bar": "missed, with a mean error in a change of 0.70 eV, against a bar of 0.35 and 1.42 for predicting no change", "least_change_taken_as_resolved": "0.95 eV"}}}, "known_limit": "Our DFT code often warns that a k-mesh, which is shifted off Γ, lacks the crystal's symmetry. For 107 bulk crystals with that warning, the HSE06 gaps were within 0.1 eV of VASP's. Its effect on the slabs is untested.", "warnings": ["Nothing tests how far the two crystals would react in time, or whether this interface could be grown. Other faces, endings or oxygen contents can give very different values."], "caution": "Some of these results are doubtful; see the notes after them.", "substrate": {"formula": "ZrO2", "space_group": "P4_2/nmc", "lattice_lengths_A": [3.596, 3.596, 5.201], "face": "(001)", "cells_in_the_ending": 1, "outer_planes_before_relaxing": "O, Zr at 1.0 Å, O at 2.1 Å, O at 2.6 Å", "on_the_relaxed_bare_face": "each element's outermost atom lies at a depth of 0.0 Å for O and 0.9 Å for Zr", "hse06_gap_eV": 5.69, "r2scan_rvv10_gap_without_spin_orbit_coupling_eV": 4.58, "spin_orbit_coupling_included": true, "bare_ionisation_energy_eV": 8.89, "bare_electron_affinity_eV": 3.19}, "film": {"formula": "La2Sn2O7", "space_group": "Fd-3m", "lattice_lengths_A": [10.705, 10.705, 10.705], "face": "(100)", "cells_in_the_ending": 1, "outer_planes_before_relaxing": "O₂, LaSn at 1.3 Å, O at 2.2 Å, O₃ at 2.7 Å (the cut goes through a plane of O₅, and leaves it partly filled, with O₂)", "on_the_relaxed_bare_face": "each element's outermost atom lies at a depth of 0.0 Å for O, 0.9 Å for La and 1.1 Å for Sn", "note": "The lattice lengths are the unstrained crystal's, and the bare levels the strained film's.", "hse06_gap_eV": 4.44, "r2scan_rvv10_gap_without_spin_orbit_coupling_eV": 3.54, "spin_orbit_coupling_included": true, "bare_ionisation_energy_eV": 9.06, "bare_electron_affinity_eV": 4.62}, "fit": "1 cell of La₂Sn₂O₇(100) on 4 of ZrO₂(001), with [01-1] along [100], in 51.7 Å² and 161 atoms; the film is strained by −5.0% and −5.0% in the plane and +4.6% along its normal", "values": {"valence_offset_eV": -1.01, "conduction_offset_eV": -2.26, "work_of_separation_J_per_m2": 1.85, "shortest_distance_across_A": 2.14, "interface_dipole_eV": -0.84, "alignment": "staggered (type II), with the lower conduction edge in La₂Sn₂O₇ and the higher valence edge in ZrO₂"}, "standard_errors": {}, "definitions": {"valence_offset_eV": "The film's valence edge less the substrate's.", "conduction_offset_eV": "The film's conduction edge less the substrate's.", "work_of_separation_J_per_m2": "The energy to part the interface into two relaxed slabs, with the film still strained.", "shortest_distance_across_A": "The shortest distance between an atom of the substrate and one of the film.", "interface_dipole_eV": "How far joining raises the film's levels against the substrate's, from where a common vacuum level puts them."}, "search": ["the learned potential PET-MAD, with D3's dispersion, relaxed 48 placings of 3 pairs of endings, and has a work of separation of 1.84 J/m² for this one", "ZrO₂ ends, before relaxing and in one cell of its face, in O, Zr at 1.0 Å, O at 2.1 Å, O at 2.6 Å", "La₂Sn₂O₇ ends, before relaxing and in one cell of its face, in O₂, LaSn at 1.3 Å, O at 2.2 Å, O₃ at 2.7 Å (the cut goes through a plane of O₅, and leaves it partly filled, with O₂)"], "other_endings": ["in the same DFT with La₂Sn₂O₇ ending in O, LaSn at 1.3 Å, O at 2.2 Å, O₄ at 2.7 Å (the cut goes through a plane of O₅, and leaves it partly filled, with O), which ranks 0.54 J/m² behind: valence offset +2.28 eV, conduction offset +1.03 eV, dipole +0.11 eV and work of separation 1.37 J/m², with a bare ionisation energy of 6.72 eV for La₂Sn₂O₇ and O–Zr nearest across (its joined cell's furthest atom, of O, moved 1.15 Å)", "in the same DFT with La₂Sn₂O₇ ending in LaSn, O at 0.9 Å, O₅ at 1.3 Å, O at 1.8 Å (the cut goes through a plane of La₂Sn₂, and leaves it partly filled, with LaSn), which ranks 1.11 J/m² behind: valence offset +1.39 eV, conduction offset +0.14 eV, dipole −0.63 eV and work of separation 1.28 J/m², with a bare ionisation energy of 6.86 eV for La₂Sn₂O₇ and O–Zr nearest across (its joined cell's furthest atom, of O, moved 3.02 Å; less sure, for a field in a slab, next to no gap in the joined cell, states deep in a bare slab's gap, a rearranged joined cell and a rearranged bare slab)"], "bonding": "shortest distance across 2.14 Å (Sn–O, the film's atom first); contacts within 1.17 times their covalent radii and 0.7 Å of both atoms' shortest: Sn–O 1.9 per nm² at 2.14 Å, O–Zr 7.7 per nm² at 2.26–2.30 Å, La–O 3.9 per nm² at 2.42–2.47 Å", "structure": {"cell_A": [[7.192, 0.0, 0.0], [0.0, 7.192, 0.0], [0.0, 0.0, 53.76]], "symbols": "O Zr O O Zr O O Zr O O Zr O O Zr O O Zr O O Zr O O Zr O O Zr O O Zr O O Zr O O Zr O O Zr O O Zr O O Zr O O Zr O O Zr O O Zr O O Zr O O Zr O O Zr O O Zr O O Zr O O Zr O O Zr O O Zr O O Zr O O Zr O O O La Sn O O O O O La La Sn Sn O O O O O O O La La Sn Sn O O O O O O O La La Sn Sn O O O O O O O La La Sn Sn O O O O O O O La La Sn Sn O O O O O O O La La Sn Sn O O O O O La Sn O O", "substrate_atoms": 84, "positions_from_the_learned_potential_A": [[1.78, 0.01, 6.87], [1.78, 1.8, 7.82], [7.18, 1.81, 8.76], [1.78, 0.01, 9.49], [7.17, 0.0, 10.46], [7.19, 1.8, 11.47], [1.8, 0.0, 12.07], [1.8, 1.8, 13.08], [0.0, 1.8, 14.12], [1.8, 0.0, 14.64], [0.0, 0.0, 15.68], [0.0, 1.8, 16.72], [1.8, 0.0, 17.24], [1.8, 1.8, 18.28], [0.0, 1.81, 19.3], [1.79, 0.02, 19.92], [0.0, 0.03, 20.94], [7.18, 1.83, 21.89], [1.81, 0.02, 22.63], [1.74, 1.89, 23.54], [0.0, 1.53, 24.47], [1.78, 3.6, 6.87], [1.78, 5.4, 7.82], [7.18, 5.4, 8.76], [1.78, 3.6, 9.49], [7.17, 3.6, 10.46], [7.19, 5.4, 11.47], [1.8, 3.6, 12.07], [1.8, 5.39, 13.08], [0.0, 5.39, 14.12], [1.8, 3.6, 14.64], [0.0, 3.6, 15.68], [0.0, 5.39, 16.72], [1.8, 3.6, 17.24], [1.8, 5.39, 18.28], [0.0, 5.42, 19.3], [1.8, 3.62, 19.81], [0.0, 3.62, 20.84], [7.18, 5.4, 21.91], [1.79, 3.6, 22.39], [1.8, 5.33, 23.47], [0.0, 5.65, 24.53], [5.38, 0.01, 6.87], [5.38, 1.8, 7.82], [3.58, 1.81, 8.76], [5.38, 0.01, 9.49], [3.58, 0.0, 10.46], [3.59, 1.8, 11.47], [5.39, 0.0, 12.07], [5.39, 1.8, 13.08], [3.6, 1.8, 14.12], [5.39, 0.0, 14.64], [3.6, 0.0, 15.68], [3.6, 1.8, 16.72], [5.39, 0.0, 17.24], [5.39, 1.8, 18.28], [3.6, 1.8, 19.3], [5.4, 0.03, 19.92], [3.6, 0.03, 20.95], [3.59, 1.83, 21.89], [5.36, 0.02, 22.63], [5.45, 1.88, 23.53], [3.6, 1.81, 24.53], [5.38, 3.6, 6.87], [5.38, 5.4, 7.82], [3.58, 5.4, 8.76], [5.38, 3.6, 9.49], [3.58, 3.6, 10.46], [3.59, 5.4, 11.47], [5.39, 3.6, 12.07], [5.39, 5.39, 13.08], [3.6, 5.39, 14.12], [5.39, 3.6, 14.64], [3.6, 3.6, 15.68], [3.6, 5.39, 16.72], [5.39, 3.6, 17.24], [5.39, 5.39, 18.28], [3.6, 5.43, 19.29], [5.39, 3.61, 19.81], [3.6, 3.59, 20.86], [3.58, 5.39, 21.88], [5.39, 3.6, 22.39], [5.4, 5.33, 23.47], [3.6, 5.41, 24.48], [5.68, 4.16, 46.88], [5.69, 0.19, 46.89], [5.14, 2.18, 45.99], [5.75, 5.77, 45.79], [0.22, 5.77, 44.58], [6.89, 2.17, 44.49], [4.95, 7.19, 44.33], [4.95, 4.36, 44.32], [3.25, 2.18, 43.89], [7.17, 3.93, 43.16], [7.17, 0.42, 43.16], [3.67, 0.46, 42.9], [3.67, 3.9, 42.9], [3.43, 5.77, 42.2], [7.17, 5.77, 41.64], [5.1, 3.66, 41.55], [2.11, 0.7, 41.63], [2.11, 3.65, 41.63], [5.1, 0.69, 41.55], [0.01, 2.17, 41.08], [1.77, 5.77, 40.24], [5.44, 5.77, 40.2], [5.43, 2.17, 40.17], [1.79, 2.18, 40.2], [3.6, 2.18, 39.3], [3.6, 5.77, 38.81], [5.73, 0.7, 38.81], [1.47, 3.65, 38.81], [1.48, 0.71, 38.8], [5.72, 3.64, 38.8], [0.0, 5.77, 38.32], [3.6, 0.38, 37.41], [3.6, 3.97, 37.41], [0.0, 3.97, 37.41], [0.0, 0.38, 37.41], [0.01, 2.18, 36.5], [3.6, 2.18, 36.01], [1.47, 0.06, 36.0], [5.73, 4.29, 36.0], [5.72, 0.05, 36.02], [1.48, 4.3, 36.02], [3.6, 5.77, 35.52], [5.4, 2.17, 34.61], [1.8, 2.18, 34.61], [1.8, 5.77, 34.61], [5.4, 5.77, 34.61], [0.0, 5.77, 33.7], [0.0, 2.18, 33.21], [2.13, 4.29, 33.22], [5.07, 0.06, 33.21], [5.08, 4.3, 33.2], [2.12, 0.05, 33.2], [3.6, 2.18, 32.72], [0.01, 4.09, 31.92], [0.0, 0.37, 31.75], [3.6, 0.35, 31.82], [3.6, 3.97, 31.81], [3.6, 5.74, 30.91], [0.0, 5.74, 30.42], [5.18, 3.61, 30.46], [2.11, 0.74, 30.46], [2.02, 3.61, 30.46], [5.08, 0.74, 30.46], [0.0, 1.38, 29.19], [1.8, 5.8, 28.85], [5.4, 5.79, 28.86], [5.36, 2.2, 29.05], [1.84, 2.2, 29.06], [3.6, 1.78, 28.16], [3.6, 5.51, 27.63], [1.43, 3.55, 27.65], [5.77, 3.55, 27.65], [7.19, 5.84, 27.37], [3.6, 3.6, 26.17], [0.0, 4.22, 26.15], [5.64, 3.67, 24.97], [1.56, 3.67, 24.97]], "relaxed_positions_A": [[1.78, 0.01, 6.87], [1.78, 1.8, 7.82], [7.18, 1.81, 8.76], [1.78, 0.01, 9.49], [7.17, 0.0, 10.46], [7.19, 1.8, 11.47], [1.8, 0.0, 12.07], [1.8, 1.8, 13.08], [0.0, 1.8, 14.12], [1.8, 0.0, 14.64], [0.0, 0.0, 15.68], [0.0, 1.8, 16.72], [1.8, 0.0, 17.24], [1.8, 1.8, 18.28], [0.0, 1.8, 19.31], [1.79, 0.01, 19.92], [0.0, 0.01, 20.93], [7.19, 1.83, 21.91], [1.82, 0.01, 22.63], [1.73, 1.87, 23.53], [-0.0, 1.51, 24.48], [1.78, 3.6, 6.87], [1.78, 5.4, 7.82], [7.18, 5.4, 8.76], [1.78, 3.6, 9.49], [7.17, 3.6, 10.46], [7.19, 5.4, 11.47], [1.8, 3.6, 12.07], [1.8, 5.39, 13.08], [0.0, 5.39, 14.12], [1.8, 3.6, 14.64], [0.0, 3.6, 15.68], [0.0, 5.39, 16.72], [1.8, 3.6, 17.24], [1.8, 5.39, 18.28], [0.0, 5.41, 19.32], [1.8, 3.61, 19.81], [-0.0, 3.61, 20.83], [7.19, 5.39, 21.92], [1.8, 3.59, 22.38], [1.8, 5.33, 23.46], [-0.0, 5.65, 24.54], [5.38, 0.01, 6.87], [5.38, 1.8, 7.82], [3.58, 1.81, 8.76], [5.38, 0.01, 9.49], [3.58, 0.0, 10.46], [3.59, 1.8, 11.47], [5.39, 0.0, 12.07], [5.39, 1.8, 13.08], [3.6, 1.8, 14.12], [5.39, 0.0, 14.64], [3.6, 0.0, 15.68], [3.6, 1.8, 16.72], [5.39, 0.0, 17.24], [5.39, 1.8, 18.28], [3.6, 1.79, 19.31], [5.4, 0.01, 19.92], [3.6, 0.02, 20.94], [3.59, 1.82, 21.89], [5.36, 0.01, 22.63], [5.46, 1.87, 23.53], [3.59, 1.79, 24.52], [5.38, 3.6, 6.87], [5.38, 5.4, 7.82], [3.58, 5.4, 8.76], [5.38, 3.6, 9.49], [3.58, 3.6, 10.46], [3.59, 5.4, 11.47], [5.39, 3.6, 12.07], [5.39, 5.39, 13.08], [3.6, 5.39, 14.12], [5.39, 3.6, 14.64], [3.6, 3.6, 15.68], [3.6, 5.39, 16.72], [5.39, 3.6, 17.24], [5.39, 5.39, 18.28], [3.6, 5.42, 19.3], [5.39, 3.61, 19.81], [3.6, 3.58, 20.85], [3.59, 5.38, 21.89], [5.39, 3.59, 22.38], [5.39, 5.33, 23.46], [3.59, 5.4, 24.49], [5.68, 4.18, 46.88], [5.69, 0.21, 46.88], [5.13, 2.19, 45.99], [5.74, 5.79, 45.79], [0.22, 5.79, 44.58], [6.89, 2.19, 44.49], [4.95, 7.21, 44.32], [4.95, 4.37, 44.32], [3.25, 2.2, 43.89], [7.17, 3.95, 43.15], [7.16, 0.44, 43.15], [3.67, 0.47, 42.9], [3.67, 3.92, 42.9], [3.43, 5.79, 42.2], [7.17, 5.79, 41.63], [5.1, 3.68, 41.54], [2.11, 0.72, 41.63], [2.11, 3.67, 41.63], [5.1, 0.71, 41.54], [0.01, 2.19, 41.08], [1.76, 5.79, 40.24], [5.43, 5.79, 40.2], [5.43, 2.19, 40.16], [1.79, 2.2, 40.2], [3.6, 2.19, 39.3], [3.6, 5.79, 38.8], [5.73, 0.72, 38.81], [1.47, 3.67, 38.81], [1.48, 0.72, 38.8], [5.72, 3.66, 38.8], [0.0, 5.79, 38.31], [3.6, 0.4, 37.4], [3.6, 3.99, 37.4], [0.0, 3.99, 37.4], [0.0, 0.4, 37.4], [0.0, 2.19, 36.5], [3.6, 2.19, 36.0], [1.47, 0.08, 36.0], [5.73, 4.31, 36.0], [5.71, 0.07, 36.01], [1.48, 4.32, 36.01], [3.6, 5.79, 35.51], [5.4, 2.19, 34.6], [1.8, 2.2, 34.6], [1.8, 5.79, 34.6], [5.4, 5.79, 34.6], [0.0, 5.79, 33.7], [0.0, 2.19, 33.2], [2.13, 4.31, 33.21], [5.07, 0.08, 33.21], [5.08, 4.32, 33.2], [2.12, 0.07, 33.2], [3.6, 2.19, 32.71], [0.01, 4.11, 31.91], [0.0, 0.41, 31.72], [3.6, 0.37, 31.81], [3.6, 3.99, 31.8], [3.6, 5.76, 30.91], [0.0, 5.76, 30.41], [5.17, 3.63, 30.46], [2.11, 0.75, 30.44], [2.03, 3.63, 30.46], [5.08, 0.75, 30.44], [0.0, 1.42, 29.21], [1.8, 5.81, 28.83], [5.4, 5.81, 28.84], [5.35, 2.22, 29.05], [1.84, 2.22, 29.05], [3.6, 1.78, 28.17], [3.6, 5.49, 27.63], [1.43, 3.56, 27.65], [5.76, 3.56, 27.65], [7.19, 5.84, 27.37], [3.6, 3.58, 26.16], [0.0, 4.23, 26.13], [5.64, 3.66, 24.97], [1.55, 3.66, 24.97]], "largest_force_eV_per_A": 0.049}, "notes_on_the_results": {"warnings": ["In the slab of La₂Sn₂O₇, the elements' potentials have shifted from the bulk's by amounts that differ by 0.40 eV, and their mean places its edges.", "Alone, the slab of La₂Sn₂O₇ has states deep in its gap, as a face that isn't fully reconstructed does. Its bare levels, the dipole and the work may therefore be far from a real surface's, and so may the line-up where the crystals hardly bond."]}, "run_times": ["structure search with the learned potential PET-MAD and D3 (161 atoms): 652 s on 16 vCPUs (AMD EPYC).", "r²SCAN+rVV10 potentials and edges of a bulk crystal in our DFT code, 2 runs (6 to 22 atoms): 4 to 7 s each on 16 vCPUs (AMD EPYC).", "HSE06 band edges of a bulk crystal in our DFT code (6 atoms): 6 s on 16 vCPUs (AMD EPYC).", "HSE06 band edges of a bulk crystal in our DFT code (22 atoms): 20 s on 60 vCPUs (AMD EPYC).", "r²SCAN+rVV10 relaxation of a slab in our DFT code, 8 runs (77 to 161 atoms): 48 to 891 s each on 16 vCPUs (Intel Xeon).", "r²SCAN+rVV10 single point of a slab in our DFT code, 7 runs (77 to 161 atoms): 57 to 389 s each on 16 vCPUs (AMD EPYC, Intel Xeon)."]}